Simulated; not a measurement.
{"series": "On amorphous SiO₂ with 1.4 free OH per nm², MCl₄ converts the oxide: one Si atom leaves with Cl ligands, and the rest of the reagent stays", "what_changes": "the central atom M", "about": "These values are gathered from the members' own records, and the series may have further members that aren't given here. A pair of members is compared in the methods that have both. The methods disagree on it if two put it in opposite orders, each by more than any stated margin, and it's otherwise too close to tell if one is within that margin. Signs are counted likewise. A percentage is null where the mean size is within the margin. Agreement between methods doesn't show that they're right.", "quantities": [{"quantity": "the energy of the conversion, in eV", "methods_and_checks": ["A model of a step in thermal atomic layer etching. Materials and reagents are varied systematically, so this pair needn't be a known or workable etch. Each value is the energy of its equation's right side less the left, so a large positive one is a very unfavourable step. What isn't in square brackets is a gas. Each gas is the one written molecule, though some would condense or form dimers, as those of Al and Ga do strongly. A conversion counts from the free reagent and the bare surface, so it includes the binding of all that stays. The merely adsorbed reagent may lie far lower, so a negative value doesn't show that the oxide is etched. Plane-wave PAW DFT, with no zero-point terms. Learned potentials proposed the structures, r²SCAN+rVV10 converged them, and any other method is a single point on those. RPBE has no dispersion term, so can put a state that dispersion binds, as it does a large adsorbed molecule, far too high. This sort of step hasn't been checked against measurements on surfaces. With two or more ligands on the atom, one search alone can miss a far lower form. "], "members": [{"member": "Ge", "note": "[surface] + GeCl₄ → [converted surface] + SiCl₄. The reacting Si is in a strained three-membered ring, so it's probably more reactive than most of a silica surface. The whole face can rebuild to a lower form. Its own record lists a doubt.", "r²SCAN+rVV10": 1.69, "HSE06-D3(BJ)": 1.67, "rev-vdW-DF2": 1.69, "RPBE": 1.58, "ωB97M-V": 1.7}, {"member": "Hf", "note": "[surface] + HfCl₄ → [converted surface] + SiCl₄. The reacting Si is in a strained three-membered ring, so it's probably more reactive than most of a silica surface. The whole face can rebuild to a lower form. Its own record lists a doubt.", "r²SCAN+rVV10": 0.86, "HSE06-D3(BJ)": 0.74, "rev-vdW-DF2": 0.75, "RPBE": 0.84, "ωB97M-V": 0.82}, {"member": "Sn", "note": "No reliable value was found."}, {"member": "Zr", "note": "[surface] + ZrCl₄ → [converted surface] + SiCl₄. The reacting Si is in a strained three-membered ring, so it's probably more reactive than most of a silica surface. The whole face can rebuild to a lower form. Its own record lists a doubt.", "r²SCAN+rVV10": 0.93, "HSE06-D3(BJ)": 0.75, "rev-vdW-DF2": 0.79, "RPBE": 0.87, "ωB97M-V": 0.8}], "agreement": {"margin": 0.03, "all methods but RPBE": {"on_each_member's_sign": {"agree": 3, "disagree": 0}, "on_each_pair's_order": {"agree": 2, "disagree": 0, "too_close_to_tell": 1}}, "all methods": {"on_each_member's_sign": {"agree": 3, "disagree": 0}, "on_each_pair's_order": {"agree": 2, "disagree": 0, "too_close_to_tell": 1}}, "HSE06-D3(BJ) against r²SCAN+rVV10": {"on_each_member's_sign": {"agree": 3, "disagree": 0}, "on_each_pair's_order": {"agree": 2, "disagree": 0, "too_close_to_tell": 1}, "mean_difference": -0.107, "mean_absolute_difference_as_percent_of_the_mean_size": 9.2, "mean_absolute_difference_in_changes_between_members_as_percent_of_their_mean_size": 19.3}, "rev-vdW-DF2 against r²SCAN+rVV10": {"on_each_member's_sign": {"agree": 3, "disagree": 0}, "on_each_pair's_order": {"agree": 3, "disagree": 0}, "mean_difference": -0.0833, "mean_absolute_difference_as_percent_of_the_mean_size": 7.2, "mean_absolute_difference_in_changes_between_members_as_percent_of_their_mean_size": 16.9}, "ωB97M-V against r²SCAN+rVV10": {"on_each_member's_sign": {"agree": 3, "disagree": 0}, "on_each_pair's_order": {"agree": 2, "disagree": 0, "too_close_to_tell": 1}, "mean_difference": -0.0533, "mean_absolute_difference_as_percent_of_the_mean_size": 5.2, "mean_absolute_difference_in_changes_between_members_as_percent_of_their_mean_size": 16.9}, "RPBE against r²SCAN+rVV10": {"on_each_member's_sign": {"agree": 3, "disagree": 0}, "on_each_pair's_order": {"agree": 2, "disagree": 0, "too_close_to_tell": 1}, "mean_difference": -0.0633, "mean_absolute_difference_as_percent_of_the_mean_size": 5.5, "mean_absolute_difference_in_changes_between_members_as_percent_of_their_mean_size": 10.8}}}]}